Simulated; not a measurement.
{"material": "P4₂/mnm IrO₂(110) on R-3m BaGeF₆(11-20)", "family": "metals on semiconductors and insulators", "design": {"substrate": "BaGeF6", "film": "IrO2", "fit": 1}, "method": "One abrupt interface between two stoichiometric slabs in vacuum, at 0 K, with the film strained to the substrate. Indices are on the axes of each space group's standard setting. Each crystal was relaxed beforehand in r²SCAN+rVV10 in VASP. The learned potential PET-MAD ranked its faces and endings, and with D3 chose the arrangement, and but for magnetic metals and some other magnets set the film's thinning and inner displacements and each slab's far face, which DFT holds as they are. r²SCAN+rVV10 in our DFT code (PAW, 480 eV, dipole correction) relaxed up to 6 Å on each side of the interface, and the same atoms of each slab alone, for up to three pairs of endings. The values are those of the pair with the highest work of separation less the cost of its two cuts, which is the potential's less what the bare slabs gain in DFT. Band edges are those of the unstrained bulk crystals in HSE06, plus any spin–orbit shift from r²SCAN in VASP, lined up by the atoms' potentials in each slab's middle, and followed to the interface along any field there.", "check_against_measurements": {"summary": "The barriers were compared with published measurements on 249 pairs, whatever face was measured and with a pair's two barriers related by its measured gap, and were 0.45 eV off for electrons and 0.53 for holes (root mean square), with the largest misses on wide gaps. Their differences between two substrates under one metal beat predicting none, though for electrons only narrowly without the gaps of over 5 eV, but those between two metals on one substrate didn't: they were 0.44 eV off against 0.38, though 70% of those measured at 0.2 eV or more had the right sign. The works were compared with those of 62 pairs, mostly from liquid drops on ceramics or glass and then raised by 28% (the median by which the solid metals' calculated surface energies exceed their liquids' measured surface tensions), and were 0.76 J/m² too high on average, most of all on nitrides, SiC and diamond, and their differences were worse than predicting none (1.04 against 0.54 J/m²). The dipole is unchecked. Where two metals' barriers were calculated to differ by 0.65 eV or more, the measured difference was typically a third of that, so a ranking of metals is the calculation's, and may not hold in real contacts. The 25 electron barriers that were calculated at 0.6 eV or less, with 1.5 eV or more for holes, were 0.5 eV too low on average. About a fifth of the library was added after this comparison: most of its magnets, ordered alloys and semimetals, every crystal of over 24 atoms, and those with Pr, Nd or a noble gas. Eleven electron barriers with those metals, seven of them Cr's, were then 0.77 eV off, or 0.43 without Cr on BN, which was 2.2 eV too low. Three more were stopped unfinished.", "properties": {"electron barrier": {"bar": "missed, with an error in a change of substrate of 0.63 eV, against a bar of 0.40 and 1.31 for predicting no change", "least_change_taken_as_resolved": "0.65 eV"}, "hole barrier": {"bar": "missed, with an error in a change of substrate of 0.80 eV, against a bar of 0.40 and 1.71 for predicting no change", "least_change_taken_as_resolved": "0.8 eV"}}, "failed": {"a barrier's change between two metals on one substrate": "an error of 0.44 eV, against a bar of 0.40 and 0.38 for predicting no change", "work of separation": "an error in a change of 1.04 J/m², against a bar of 0.45 and 0.54 for predicting no change"}}, "known_limit": "Against measurements of liquid metals on crystals with a gap, this method's works of separation did worse than predicting no change. They are those of ideal, clean faces, and can be many times the measured ones, above all on diamond, SiC and nitrides.", "warnings": ["Nothing tests how far the two crystals would react in time, or whether this interface could be grown. Other faces, endings or oxygen contents can give very different values."], "substrate": {"formula": "BaGeF6", "space_group": "R-3m", "lattice_lengths_A": [7.271, 7.271, 7.058], "face": "(11-20)", "cells_in_the_ending": 1, "outer_planes_before_relaxing": "F₂, BaGeF₂ at 1.3 Å, F₂ at 2.5 Å", "on_the_relaxed_bare_face": "each element's outermost atom lies at a depth of 0.0 Å for F, 1.2 Å for Ge and 1.4 Å for Ba", "hse06_gap_eV": 8.56, "r2scan_rvv10_gap_without_spin_orbit_coupling_eV": 7.0, "spin_orbit_coupling_included": true, "bare_ionisation_energy_eV": 10.7, "bare_electron_affinity_eV": 2.14}, "film": {"formula": "IrO2", "space_group": "P4_2/mnm", "lattice_lengths_A": [4.47, 4.47, 3.159], "face": "(110)", "cells_in_the_ending": 1, "outer_planes_before_relaxing": "O, Ir₂O₂ at 1.2 Å, O at 2.4 Å", "on_the_relaxed_bare_face": "each element's outermost atom lies at a depth of 0.0 Å for O and 1.2 Å for Ir", "note": "The lattice lengths are the unstrained crystal's, and the bare levels the strained film's.", "bare_work_function_eV": 6.06}, "fit": "3 cells of IrO₂(110) on 2 of BaGeF₆(11-20), with [1-1-1] along [0001], in 59.3 Å² and 152 atoms; the film is strained by +2.3% and −3.3% in the plane and −0.1% along its normal", "values": {"electron_barrier_eV": 3.09, "hole_barrier_eV": 5.46, "work_of_separation_J_per_m2": 1.21, "shortest_distance_across_A": 2.16, "interface_dipole_eV": 0.83}, "standard_errors": {}, "definitions": {"electron_barrier_eV": "The substrate's conduction edge less the Fermi level.", "hole_barrier_eV": "The Fermi level less the substrate's valence edge.", "work_of_separation_J_per_m2": "The energy to part the interface into two relaxed slabs, with the film still strained.", "shortest_distance_across_A": "The shortest distance between an atom of the substrate and one of the film.", "interface_dipole_eV": "How far joining raises the film's levels against the substrate's, from where a common vacuum level puts them."}, "search": ["the learned potential PET-MAD, with D3's dispersion, relaxed 32 placings, and has a work of separation of 1.10 J/m² for this one", "BaGeF₆ ends, before relaxing and in one cell of its face, in F₂, BaGeF₂ at 1.3 Å, F₂ at 2.5 Å", "IrO₂ ends, before relaxing and in one cell of its face, in O, Ir₂O₂ at 1.2 Å, O at 2.4 Å"], "other_endings": [], "bonding": "shortest distance across 2.16 Å (Ir–F, the film's atom first); contacts within 1.17 times their covalent radii and 0.7 Å of both atoms' shortest: Ir–F 3.4 per nm² at 2.16–2.18 Å, O–Ba 5.1 per nm² at 2.52–2.89 Å", "structure": {"cell_A": [[3.451, 6.157, 0.0], [-6.174, 6.157, 0.0], [0.0, 0.0, 43.2]], "symbols": "F F Ba Ge F F F F F F Ba Ge F F F F F F Ba Ge F F F F F F Ba Ge F F F F F F Ba Ge F F F F F F Ba Ge F F F F F F Ba Ge F F F F F F Ba Ge F F F F F F Ba Ge F F F F F F Ba Ge F F F F O Ir Ir O O O O Ir Ir O O O O Ir Ir O O O O Ir Ir O O O O Ir Ir O O O O Ir Ir O O O O Ir Ir O O O O Ir Ir O O O O Ir Ir O O O O Ir Ir O O O O Ir Ir O O O O Ir Ir O O O", "substrate_atoms": 80, "positions_from_the_learned_potential_A": [[-3.33, 9.94, 6.54], [0.61, 2.37, 6.54], [-1.36, 6.15, 7.89], [-4.45, 9.23, 7.72], [-3.62, 7.61, 7.75], [0.9, 4.7, 7.75], [0.62, 2.46, 9.03], [-3.34, 9.85, 9.03], [-2.62, 6.74, 10.24], [-0.1, 5.57, 10.24], [-2.04, 9.23, 11.43], [-3.77, 6.16, 11.5], [1.78, 4.51, 11.49], [-4.5, 7.8, 11.48], [-0.11, 5.57, 12.74], [-2.61, 6.74, 12.74], [-3.29, 9.82, 13.87], [0.57, 2.49, 13.87], [-1.36, 6.16, 15.12], [1.73, 3.08, 15.12], [-3.71, 7.59, 15.12], [0.99, 4.73, 15.12], [0.57, 2.49, 16.37], [-3.29, 9.82, 16.37], [-2.61, 6.74, 17.5], [-0.11, 5.57, 17.5], [-2.05, 9.27, 18.72], [-3.78, 6.2, 18.74], [1.79, 4.53, 18.8], [-4.51, 7.83, 18.68], [-0.14, 5.56, 19.98], [-2.65, 6.85, 19.99], [-3.23, 9.88, 21.4], [0.68, 2.52, 20.93], [-2.72, 12.28, 22.48], [1.58, 3.05, 22.37], [-3.74, 7.63, 22.43], [0.9, 4.72, 22.4], [0.28, 2.39, 23.37], [-3.74, 9.69, 23.94], [-1.97, 3.78, 6.54], [-0.76, 8.53, 6.54], [-2.72, 12.31, 7.89], [0.36, 9.23, 7.72], [1.19, 7.61, 7.75], [-3.91, 4.7, 7.75], [-0.74, 8.62, 9.03], [-1.97, 3.69, 9.03], [2.2, 6.74, 10.24], [-4.92, 5.57, 10.24], [-0.68, 3.08, 11.43], [1.05, 6.16, 11.5], [-3.04, 4.51, 11.49], [0.32, 7.8, 11.48], [-4.93, 5.57, 12.74], [2.2, 6.74, 12.74], [-1.93, 3.67, 13.87], [-0.8, 8.65, 13.87], [3.45, 6.16, 15.12], [0.36, 9.24, 15.12], [1.1, 7.59, 15.12], [-3.82, 4.73, 15.12], [-0.8, 8.65, 16.37], [-1.93, 3.67, 16.37], [2.2, 6.74, 17.5], [-4.93, 5.57, 17.5], [-0.7, 3.09, 18.7], [1.04, 6.17, 18.75], [-3.04, 4.56, 18.84], [0.29, 7.81, 18.78], [-4.94, 5.63, 20.01], [2.13, 6.77, 20.05], [-1.82, 3.59, 21.35], [-0.78, 8.8, 21.4], [-1.35, 6.26, 22.27], [-3.02, 3.2, 22.6], [0.94, 7.66, 22.78], [-3.63, 4.88, 22.48], [-0.88, 9.18, 23.92], [-1.78, 3.71, 23.86], [-1.22, 3.31, 36.66], [-1.1, 6.39, 35.44], [-2.82, 3.31, 35.53], [-2.72, 5.24, 35.55], [-2.69, 7.55, 35.56], [-1.22, 3.31, 34.28], [-1.1, 6.37, 33.52], [-1.22, 3.3, 32.34], [-2.7, 6.38, 32.34], [-2.6, 8.29, 32.35], [-2.8, 4.46, 32.34], [-1.1, 6.38, 31.13], [-1.22, 3.3, 30.37], [-1.09, 6.38, 29.17], [-2.82, 3.3, 29.16], [-2.71, 5.21, 29.16], [-2.68, 7.55, 29.17], [-1.2, 3.27, 27.95], [-1.09, 6.39, 27.23], [-1.24, 3.33, 26.02], [-2.71, 6.39, 26.02], [-2.59, 8.3, 26.0], [-2.82, 4.48, 26.07], [-1.1, 6.38, 24.84], [-0.98, 9.47, 36.66], [-4.31, 6.39, 35.44], [-2.58, 9.47, 35.53], [-2.47, 11.39, 35.55], [0.28, 1.39, 35.56], [-0.98, 9.47, 34.28], [-4.3, 6.37, 33.52], [-0.97, 9.46, 32.34], [-5.91, 6.38, 32.34], [0.37, 2.13, 32.35], [-2.56, 10.62, 32.34], [-4.3, 6.38, 31.13], [-0.97, 9.46, 30.37], [-4.3, 6.38, 29.18], [-2.58, 9.46, 29.16], [-2.48, 11.37, 29.17], [0.28, 1.38, 29.18], [-0.98, 9.48, 27.96], [-4.3, 6.41, 27.24], [-0.96, 9.45, 26.04], [-5.9, 6.41, 26.04], [0.37, 2.16, 25.99], [-2.54, 10.64, 26.05], [-4.34, 6.35, 24.86], [-4.18, 9.47, 36.66], [2.11, 6.39, 35.44], [0.39, 3.31, 35.53], [0.49, 5.24, 35.55], [0.52, 7.55, 35.56], [-4.18, 9.47, 34.28], [2.11, 6.37, 33.52], [-4.18, 9.46, 32.34], [0.51, 6.38, 32.34], [0.61, 8.29, 32.35], [0.4, 4.46, 32.34], [2.11, 6.38, 31.13], [-4.18, 9.46, 30.37], [2.11, 6.38, 29.17], [0.39, 3.3, 29.16], [0.49, 5.21, 29.16], [0.52, 7.55, 29.17], [-4.2, 9.44, 27.95], [2.11, 6.4, 27.24], [-4.16, 9.48, 26.02], [0.52, 6.39, 26.0], [0.62, 8.3, 26.01], [0.4, 4.48, 25.96], [2.14, 6.37, 24.85]], "relaxed_positions_A": [[-3.33, 9.94, 6.54], [0.61, 2.37, 6.54], [-1.36, 6.15, 7.89], [-4.45, 9.23, 7.72], [-3.62, 7.61, 7.75], [0.9, 4.7, 7.75], [0.62, 2.46, 9.03], [-3.34, 9.85, 9.03], [-2.62, 6.74, 10.24], [-0.1, 5.57, 10.24], [-2.04, 9.23, 11.43], [-3.77, 6.16, 11.5], [1.78, 4.51, 11.49], [-4.5, 7.8, 11.48], [-0.11, 5.57, 12.74], [-2.61, 6.74, 12.74], [-3.29, 9.82, 13.87], [0.57, 2.49, 13.87], [-1.36, 6.16, 15.12], [1.73, 3.08, 15.12], [-3.71, 7.59, 15.12], [0.99, 4.73, 15.12], [0.57, 2.49, 16.37], [-3.29, 9.82, 16.37], [-2.61, 6.74, 17.5], [-0.11, 5.57, 17.5], [-2.05, 9.28, 18.8], [-3.78, 6.2, 18.74], [1.79, 4.53, 18.78], [-4.51, 7.83, 18.66], [-0.15, 5.57, 19.97], [-2.64, 6.84, 19.98], [-3.21, 9.9, 21.37], [0.7, 2.57, 20.9], [-2.68, 12.27, 22.56], [1.6, 3.08, 22.34], [-3.73, 7.65, 22.37], [0.93, 4.74, 22.39], [0.3, 2.43, 23.35], [-3.7, 9.69, 23.9], [-1.97, 3.78, 6.54], [-0.76, 8.53, 6.54], [-2.72, 12.31, 7.89], [0.36, 9.23, 7.72], [1.19, 7.61, 7.75], [-3.91, 4.7, 7.75], [-0.74, 8.62, 9.03], [-1.97, 3.69, 9.03], [2.2, 6.74, 10.24], [-4.92, 5.57, 10.24], [-0.68, 3.08, 11.43], [1.05, 6.16, 11.5], [-3.04, 4.51, 11.49], [0.32, 7.8, 11.48], [-4.93, 5.57, 12.74], [2.2, 6.74, 12.74], [-1.93, 3.67, 13.87], [-0.8, 8.65, 13.87], [3.45, 6.16, 15.12], [0.36, 9.24, 15.12], [1.1, 7.59, 15.12], [-3.82, 4.73, 15.12], [-0.8, 8.65, 16.37], [-1.93, 3.67, 16.37], [2.2, 6.74, 17.5], [-4.93, 5.57, 17.5], [-0.71, 3.09, 18.74], [1.04, 6.17, 18.76], [-3.04, 4.55, 18.82], [0.28, 7.81, 18.76], [-4.94, 5.64, 20.0], [2.15, 6.77, 20.04], [-1.82, 3.58, 21.28], [-0.78, 8.76, 21.34], [-1.35, 6.24, 22.3], [-3.03, 3.18, 22.55], [0.96, 7.65, 22.7], [-3.65, 4.85, 22.4], [-0.87, 9.15, 23.86], [-1.81, 3.72, 23.8], [-1.2, 3.3, 36.63], [-1.08, 6.38, 35.41], [-2.81, 3.3, 35.5], [-2.7, 5.22, 35.52], [-2.67, 7.53, 35.53], [-1.2, 3.29, 34.25], [-1.08, 6.35, 33.49], [-1.2, 3.28, 32.31], [-2.68, 6.36, 32.31], [-2.58, 8.27, 32.32], [-2.79, 4.45, 32.31], [-1.08, 6.36, 31.1], [-1.2, 3.28, 30.34], [-1.08, 6.36, 29.13], [-2.8, 3.28, 29.14], [-2.7, 5.2, 29.14], [-2.66, 7.52, 29.14], [-1.18, 3.26, 27.93], [-1.07, 6.37, 27.18], [-1.21, 3.3, 26.0], [-2.69, 6.36, 25.99], [-2.57, 8.27, 25.98], [-2.79, 4.46, 26.04], [-1.08, 6.36, 24.8], [-0.96, 9.45, 36.63], [-4.29, 6.38, 35.41], [-2.56, 9.46, 35.5], [-2.46, 11.38, 35.52], [0.29, 1.38, 35.53], [-0.96, 9.45, 34.25], [-4.29, 6.35, 33.49], [-0.96, 9.44, 32.31], [-5.89, 6.36, 32.31], [0.38, 2.12, 32.32], [-2.55, 10.61, 32.31], [-4.29, 6.36, 31.1], [-0.96, 9.44, 30.34], [-4.29, 6.36, 29.14], [-2.57, 9.44, 29.14], [-2.46, 11.36, 29.14], [0.3, 1.37, 29.15], [-0.96, 9.46, 27.94], [-4.28, 6.38, 27.19], [-0.94, 9.43, 26.02], [-5.88, 6.38, 26.01], [0.39, 2.13, 25.98], [-2.52, 10.62, 26.03], [-4.31, 6.34, 24.8], [-4.17, 9.45, 36.63], [2.13, 6.38, 35.41], [0.4, 3.3, 35.5], [0.51, 5.22, 35.52], [0.54, 7.53, 35.53], [-4.17, 9.45, 34.25], [2.13, 6.35, 33.49], [-4.17, 9.44, 32.31], [0.52, 6.36, 32.31], [0.63, 8.27, 32.32], [0.42, 4.45, 32.31], [2.13, 6.36, 31.1], [-4.17, 9.44, 30.34], [2.13, 6.36, 29.14], [0.4, 3.28, 29.14], [0.51, 5.2, 29.13], [0.54, 7.52, 29.14], [-4.18, 9.42, 27.94], [2.13, 6.37, 27.19], [-4.14, 9.46, 26.01], [0.54, 6.36, 25.98], [0.64, 8.27, 26.0], [0.43, 4.46, 25.96], [2.16, 6.36, 24.81]], "largest_force_eV_per_A": 0.123}, "run_times": ["structure search with the learned potential PET-MAD and D3 (152 atoms): 389 s on 16 vCPUs (AMD EPYC).", "r²SCAN+rVV10 potentials and edges of a bulk crystal in our DFT code (8 atoms): 5 s on 16 vCPUs (AMD EPYC).", "HSE06 band edges of a bulk crystal in our DFT code (8 atoms): 10 s on 16 vCPUs (Intel Xeon).", "r²SCAN+rVV10 relaxation of a slab in our DFT code, 3 runs (72 to 152 atoms): 91 to 818 s each on 16 vCPUs (Intel Xeon).", "r²SCAN+rVV10 single point of a slab in our DFT code, 3 runs (72 to 152 atoms): 97 to 305 s each on 16 vCPUs (Intel Xeon)."]}